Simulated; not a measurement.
{"formula": "Nb4AuAl", "space_group": "Cmmm", "property": "Bader charges", "method": {"name": "r²SCAN, with Bader's analysis of the density", "program": "our DFT code", "known_error": "In our tests on over 100 crystals, our DFT code's and VASP's mean charges of an element differed by 0.01 e in the median, and by about 0.3 e at most, in perchlorates, where our DFT code's match a calculation with all the electrons."}, "notes": ["Sites are numbered by element in the order of the structure's list, and are given only where an element's atoms differ by 0.05 e or more.", "A Bader charge is not an oxidation state: in a salt it's usually smaller, and in an alloy it also counts how the atoms share the space.", "Our own script averages the atoms' charges, and gives any maximum of the density on a bond between two like atoms of a non-metal or metalloid to those atoms.", "Electrons between the atoms, as in an electride, count as an atom's unless the density has a maximum there.", "The values leave out spin–orbit coupling."], "structure": {"cell": {"a": 3.469, "b": 13.834, "c": 4.348}, "sites": [["Nb", "4i", 0, 0.3339, 0], ["Nb", "4j", 0, 0.1657, 0.5], ["Au", "2a", 0, 0, 0], ["Al", "2c", 0.5, 0, 0.5]], "relaxed_in": "r²SCAN", "starting_structure": "a guess, made by putting other elements into another crystal's structure, and relaxing or resizing it with learned potentials"}, "values": {"mean_charges_e": {"Nb": 0.3, "Au": -1.88, "Al": 0.69}, "charges_of_unlike_sites_e": {"Nb1": 0.37, "Nb2": 0.23}, "mean_basin_volumes_Å3": {"Nb": 16.8, "Au": 24.9, "Al": 12.2}}, "ground_state": {"method": "r²SCAN", "program": "our DFT code", "energy_above_hull_meV_per_atom": 16, "magnetic_order": "none"}, "run_times": {"this_property": ["Our DFT code, r²SCAN single point with Bader charges (6 atoms, 900 k-points): 28 s on 4 vCPUs (AMD EPYC)."]}}